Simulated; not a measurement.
{"material": "F-43m AlSb(110) on R-3m TlSbTe₂(10-14)", "family": "junctions of semiconductors and insulators", "design": {"substrate": "TlSbTe2", "film": "AlSb", "fit": 1}, "method": "One abrupt interface between two stoichiometric slabs in vacuum, at 0 K, with the film strained to the substrate. Indices are on the axes of each space group's standard setting. Each crystal was relaxed beforehand in r²SCAN+rVV10 in VASP. The learned potential PET-MAD ranked its faces and endings, and with D3 chose the arrangement, and but for magnetic metals and some other magnets set the film's thinning and inner displacements and each slab's far face, which DFT holds as they are. r²SCAN+rVV10 in our DFT code (PAW, 480 eV, dipole correction) relaxed up to 6 Å on each side of the interface, and the same atoms of each slab alone, for up to three pairs of endings. The values are those of the pair with the highest work of separation less the cost of its two cuts, which is the potential's less what the bare slabs gain in DFT. Band edges are those of the unstrained bulk crystals in HSE06, plus any spin–orbit shift, lined up by the atoms' potentials in each slab's middle, and followed to the interface along any field there. The spin–orbit shifts of TlSbTe₂ are HSE06's own, on that build. They're how far the whole zone's edges move, against the mean potential, when the coupling is turned on. The spin–orbit shifts of AlSb are from r²SCAN in VASP.", "check_against_measurements": {"summary": "The valence offsets were compared with published measurements on 103 pairs, whatever face was measured, and the conduction offsets on 40, many of them derived from measured gaps. They were 0.91 and 0.93 eV off (root mean square). Half of the valence offsets were within 0.38 eV, but 19 missed by over 1 eV, and the worst by 3.9 eV. Sorted afterwards, those with a face that is said to be made neutral by a partly filled plane, or with a warning of a field, did no better than predicting no change, and those with a gap of over 6 eV were about 1.2 eV off. The work and the dipole are unchecked. About a fifth of the library was added after this comparison: most of its magnets, ordered alloys and semimetals, every crystal of over 24 atoms, and those with Pr, Nd or a noble gas.", "properties": {"valence offset": {"bar": "missed, with a mean error in a change of 0.92 eV, against a bar of 0.35 and 1.76 for predicting no change", "least_change_taken_as_resolved": "0.95 eV"}, "conduction offset": {"bar": "missed, with a mean error in a change of 0.70 eV, against a bar of 0.35 and 1.42 for predicting no change", "least_change_taken_as_resolved": "0.95 eV"}}}, "known_limit": "Our DFT code often warns that a k-mesh, which is shifted off Γ, lacks the crystal's symmetry. For 107 bulk crystals with that warning, the HSE06 gaps were within 0.1 eV of VASP's. Its effect on the slabs is untested.", "warnings": ["Nothing tests how far the two crystals would react in time, or whether this interface could be grown. Other faces, endings or oxygen contents can give very different values."], "caution": "Some of these results are doubtful; see the notes after them.", "substrate": {"formula": "TlSbTe2", "space_group": "R-3m", "lattice_lengths_A": [4.449, 4.449, 23.265], "face": "(10-14)", "cells_in_the_ending": 1, "outer_planes_before_relaxing": "TlSbTe₂, TlSbTe₂ at 3.3 Å", "on_the_relaxed_bare_face": "each element's outermost atom lies at a depth of 0.0 Å for Te, 0.0 Å for Tl and 0.3 Å for Sb", "hse06_gap_eV": null, "r2scan_rvv10_gap_without_spin_orbit_coupling_eV": 0.17, "spin_orbit_coupling_included": true, "bare_ionisation_energy_eV": null, "bare_electron_affinity_eV": null}, "film": {"formula": "AlSb", "space_group": "F-43m", "lattice_lengths_A": [6.165, 6.165, 6.165], "face": "(110)", "cells_in_the_ending": 1, "outer_planes_before_relaxing": "AlSb, AlSb at 2.2 Å", "on_the_relaxed_bare_face": "each element's outermost atom lies at a depth of 0.0 Å for Sb and 0.8 Å for Al", "note": "The lattice lengths are the unstrained crystal's, and the bare levels the strained film's.", "hse06_gap_eV": 1.55, "r2scan_rvv10_gap_without_spin_orbit_coupling_eV": 1.45, "spin_orbit_coupling_included": true, "bare_ionisation_energy_eV": 5.12, "bare_electron_affinity_eV": 3.57}, "fit": "3 cells of AlSb(110) on 2 of TlSbTe₂(10-14), with [1-10] along [1-210], in 82.8 Å² and 122 atoms; the film is strained by +2.0% and +0.6% in the plane and −0.6% along its normal", "values": {"valence_offset_eV": null, "conduction_offset_eV": null, "work_of_separation_J_per_m2": 0.74, "shortest_distance_across_A": 2.67, "interface_dipole_eV": 0.41, "alignment": null}, "standard_errors": {}, "definitions": {"valence_offset_eV": "The film's valence edge less the substrate's.", "conduction_offset_eV": "The film's conduction edge less the substrate's.", "work_of_separation_J_per_m2": "The energy to part the interface into two relaxed slabs, with the film still strained.", "shortest_distance_across_A": "The shortest distance between an atom of the substrate and one of the film.", "interface_dipole_eV": "How far joining raises the film's levels against the substrate's, from where a common vacuum level puts them."}, "search": ["the learned potential PET-MAD, with D3's dispersion, relaxed 32 placings, and has a work of separation of 0.76 J/m² for this one", "TlSbTe₂ ends, before relaxing and in one cell of its face, in TlSbTe₂, TlSbTe₂ at 3.3 Å", "AlSb ends, before relaxing and in one cell of its face, in AlSb, AlSb at 2.2 Å"], "other_endings": [], "bonding": "shortest distance across 2.67 Å (Al–Te, the film's atom first); contacts within 1.17 times their covalent radii and 0.7 Å of both atoms' shortest: Al–Te 3.6 per nm² at 2.67–2.69 Å, Sb–Sb 2.4 per nm² at 2.90–3.06 Å, Sb–Tl 1.2 per nm² at 3.10 Å", "structure": {"cell_A": [[4.449, 0.0, 0.0], [0.0, 18.604, 0.0], [0.0, 0.0, 57.6]], "symbols": "Te Tl Sb Te Te Tl Sb Te Te Tl Sb Te Te Tl Sb Te Te Tl Sb Te Te Tl Sb Te Te Tl Sb Te Te Tl Sb Te Te Tl Sb Te Te Tl Sb Te Te Tl Sb Te Te Tl Sb Te Te Tl Sb Te Te Tl Sb Te Al Sb Al Sb Al Sb Al Sb Al Sb Al Sb Al Sb Al Sb Al Sb Al Sb Al Sb Al Sb Al Sb Al Sb Al Sb Al Sb Al Sb Al Sb Al Sb Al Sb Al Sb Al Sb Al Sb Al Sb Al Sb Al Sb Al Sb Al Sb Al Sb Al Sb Al Sb Al Sb Al Sb", "substrate_atoms": 56, "positions_from_the_learned_potential_A": [[2.22, 8.53, 6.75], [4.44, 5.96, 6.78], [4.45, 1.21, 7.03], [2.21, 3.54, 7.0], [4.44, 1.36, 9.88], [2.22, 8.14, 10.03], [2.22, 3.58, 9.91], [4.44, 5.65, 10.11], [2.22, 3.3, 13.14], [0.0, 0.79, 13.26], [0.0, 5.44, 13.26], [2.22, 7.58, 13.39], [0.0, 5.43, 16.35], [2.22, 2.92, 16.48], [2.22, 7.57, 16.48], [0.0, 0.41, 16.6], [2.22, 7.56, 19.56], [0.0, 5.05, 19.69], [0.0, 0.4, 19.69], [2.22, 2.54, 19.81], [0.0, 0.24, 22.69], [2.22, 7.08, 23.0], [2.21, 2.34, 22.81], [0.0, 4.49, 23.08], [2.22, 1.69, 25.74], [4.44, 0.06, 27.57], [4.44, 3.7, 26.1], [2.21, 5.82, 26.79], [2.22, 17.83, 6.75], [4.44, 15.27, 6.78], [4.45, 10.51, 7.03], [2.21, 12.84, 7.0], [4.44, 10.66, 9.88], [2.22, 17.44, 10.03], [2.22, 12.88, 9.91], [4.44, 14.96, 10.11], [2.22, 12.61, 13.14], [0.0, 10.09, 13.26], [0.0, 14.75, 13.26], [2.22, 16.88, 13.39], [0.0, 14.73, 16.35], [2.22, 12.22, 16.48], [2.22, 16.87, 16.48], [0.0, 9.71, 16.6], [2.22, 16.86, 19.56], [0.0, 14.35, 19.69], [0.0, 9.7, 19.69], [2.22, 11.84, 19.81], [0.0, 9.61, 22.66], [2.22, 16.35, 22.91], [2.21, 11.81, 22.73], [0.0, 13.86, 22.99], [2.21, 11.98, 26.68], [4.44, 8.15, 26.0], [4.43, 14.05, 26.55], [2.21, 16.36, 26.29], [2.2, 16.34, 50.08], [4.42, 15.1, 50.85], [4.43, 13.73, 48.55], [2.2, 12.2, 48.43], [2.2, 16.78, 46.28], [4.43, 15.25, 46.32], [4.42, 13.7, 44.14], [2.2, 12.17, 44.14], [2.2, 16.8, 41.97], [4.42, 15.27, 41.97], [4.42, 13.7, 39.8], [2.2, 12.17, 39.8], [2.2, 16.8, 37.64], [4.42, 15.27, 37.64], [4.42, 13.7, 35.47], [2.2, 12.17, 35.47], [2.21, 16.85, 33.24], [4.43, 15.33, 33.34], [4.44, 13.5, 31.42], [2.21, 12.07, 31.25], [2.21, 16.4, 28.97], [4.43, 14.99, 29.27], [2.2, 10.14, 50.08], [4.42, 8.89, 50.85], [4.43, 7.53, 48.55], [2.2, 6.0, 48.43], [2.2, 10.58, 46.28], [4.43, 9.05, 46.32], [4.42, 7.5, 44.14], [2.2, 5.97, 44.14], [2.2, 10.6, 41.97], [4.42, 9.07, 41.97], [4.42, 7.5, 39.8], [2.2, 5.97, 39.8], [2.2, 10.6, 37.64], [4.42, 9.07, 37.64], [4.42, 7.5, 35.47], [2.2, 5.97, 35.47], [2.21, 10.53, 33.39], [4.43, 9.08, 33.36], [4.43, 7.64, 31.13], [2.21, 6.15, 31.26], [2.21, 10.62, 29.0], [4.44, 9.14, 28.93], [2.2, 3.94, 50.08], [4.42, 2.69, 50.85], [4.43, 1.33, 48.55], [2.2, 18.4, 48.43], [2.2, 4.38, 46.28], [4.43, 2.85, 46.32], [4.42, 1.29, 44.14], [2.2, 18.37, 44.14], [2.2, 4.4, 41.97], [4.42, 2.87, 41.97], [4.42, 1.29, 39.8], [2.2, 18.37, 39.8], [2.2, 4.4, 37.64], [4.42, 2.87, 37.64], [4.42, 1.29, 35.47], [2.2, 18.37, 35.47], [2.21, 4.41, 33.29], [4.43, 2.84, 33.26], [4.44, 1.3, 31.05], [2.21, 18.34, 30.94], [2.21, 4.59, 29.16], [4.44, 3.11, 29.08]], "relaxed_positions_A": [[2.22, 8.53, 6.75], [4.44, 5.96, 6.78], [4.45, 1.21, 7.03], [2.21, 3.54, 7.0], [4.44, 1.36, 9.88], [2.22, 8.14, 10.03], [2.22, 3.58, 9.91], [4.44, 5.65, 10.11], [2.22, 3.3, 13.14], [0.0, 0.79, 13.26], [0.0, 5.44, 13.26], [2.22, 7.58, 13.39], [0.0, 5.43, 16.35], [2.22, 2.92, 16.48], [2.22, 7.57, 16.48], [0.0, 0.41, 16.6], [2.22, 7.56, 19.56], [0.0, 5.05, 19.69], [0.0, 0.4, 19.69], [2.22, 2.54, 19.81], [-0.0, 0.28, 22.71], [2.22, 7.08, 23.03], [2.22, 2.35, 22.79], [-0.0, 4.54, 23.09], [2.21, 1.74, 25.76], [4.44, 0.07, 27.56], [4.44, 3.74, 26.08], [2.21, 5.84, 26.81], [2.22, 17.83, 6.75], [4.44, 15.27, 6.78], [4.45, 10.51, 7.03], [2.21, 12.84, 7.0], [4.44, 10.66, 9.88], [2.22, 17.44, 10.03], [2.22, 12.88, 9.91], [4.44, 14.96, 10.11], [2.22, 12.61, 13.14], [0.0, 10.09, 13.26], [0.0, 14.75, 13.26], [2.22, 16.88, 13.39], [0.0, 14.73, 16.35], [2.22, 12.22, 16.48], [2.22, 16.87, 16.48], [0.0, 9.71, 16.6], [2.22, 16.86, 19.56], [0.0, 14.35, 19.69], [0.0, 9.7, 19.69], [2.22, 11.84, 19.81], [-0.0, 9.65, 22.68], [2.22, 16.35, 22.9], [2.21, 11.81, 22.72], [-0.0, 13.9, 23.0], [2.21, 11.97, 26.67], [4.44, 8.12, 25.97], [4.43, 14.07, 26.51], [2.21, 16.36, 26.3], [2.21, 16.34, 50.09], [4.43, 15.1, 50.86], [4.44, 13.74, 48.56], [2.21, 12.21, 48.45], [2.21, 16.79, 46.3], [4.44, 15.26, 46.33], [4.44, 13.7, 44.15], [2.21, 12.18, 44.15], [2.21, 16.81, 41.98], [4.43, 15.28, 41.98], [4.44, 13.7, 39.82], [2.21, 12.18, 39.82], [2.21, 16.81, 37.65], [4.43, 15.28, 37.65], [4.44, 13.7, 35.48], [2.21, 12.18, 35.48], [2.21, 16.85, 33.24], [4.43, 15.32, 33.34], [4.43, 13.5, 31.4], [2.21, 12.06, 31.24], [2.21, 16.4, 28.98], [4.43, 15.0, 29.26], [2.21, 10.14, 50.09], [4.43, 8.9, 50.86], [4.44, 7.54, 48.56], [2.21, 6.01, 48.45], [2.21, 10.59, 46.3], [4.44, 9.06, 46.33], [4.44, 7.5, 44.15], [2.21, 5.97, 44.15], [2.21, 10.6, 41.98], [4.43, 9.08, 41.98], [4.44, 7.5, 39.82], [2.21, 5.97, 39.82], [2.21, 10.6, 37.65], [4.43, 9.08, 37.65], [4.44, 7.5, 35.48], [2.21, 5.97, 35.48], [2.21, 10.54, 33.39], [4.43, 9.08, 33.37], [4.43, 7.65, 31.12], [2.21, 6.16, 31.26], [2.21, 10.61, 28.99], [4.44, 9.13, 28.91], [2.21, 3.94, 50.09], [4.43, 2.7, 50.86], [4.44, 1.33, 48.56], [2.21, 18.41, 48.45], [2.21, 4.39, 46.3], [4.44, 2.85, 46.33], [4.44, 1.3, 44.15], [2.21, 18.38, 44.15], [2.21, 4.4, 41.98], [4.43, 2.87, 41.98], [4.44, 1.3, 39.82], [2.21, 18.38, 39.82], [2.21, 4.4, 37.65], [4.43, 2.87, 37.65], [4.44, 1.3, 35.48], [2.21, 18.38, 35.48], [2.21, 4.42, 33.3], [4.43, 2.85, 33.28], [4.43, 1.31, 31.07], [2.21, 18.35, 30.94], [2.21, 4.59, 29.16], [4.44, 3.11, 29.08]], "largest_force_eV_per_A": 0.038}, "notes_on_the_results": {"warnings": ["Over the whole zone, and with spin–orbit coupling, HSE06 leaves TlSbTe₂ next to no gap, so it has no band edges to line up.", "The joined cell has rearranged, moving an atom of Tl in TlSbTe₂ by 1.4 Å, and another search could end elsewhere."], "why_null": "Values of hse06_gap_eV, bare_ionisation_energy_eV, bare_electron_affinity_eV, valence_offset_eV, conduction_offset_eV and alignment that aren't known to be sound are left out."}, "run_times": ["structure search with the learned potential PET-MAD and D3 (122 atoms): 235 s on 16 vCPUs (AMD EPYC).", "r²SCAN+rVV10 potentials and edges of a bulk crystal in our DFT code, 2 runs (2 to 4 atoms): 5 to 8 s each on 16 vCPUs (AMD EPYC, Intel Xeon).", "HSE06 band edges of a bulk crystal in our DFT code, 2 runs (2 to 4 atoms): 8 to 15 s each on 16 vCPUs (AMD EPYC, Intel Xeon).", "r²SCAN+rVV10 relaxation of a slab in our DFT code, 3 runs (56 to 122 atoms): 45 to 250 s each on 16 vCPUs (AMD EPYC).", "r²SCAN+rVV10 single point of a slab in our DFT code, 3 runs (56 to 122 atoms): 81 to 304 s each on 16 vCPUs (AMD EPYC, Intel Xeon).", "HSE06 band edges of TlSbTe₂, at listed points and over the zone, in our DFT code (4 atoms): 15 s on 16 vCPUs (AMD EPYC).", "HSE06 band edges of TlSbTe₂ over the zone, without and with spin–orbit coupling, each started from r²SCAN, in our DFT code (4 atoms): 161 s on 16 vCPUs (Intel Xeon).", "HSE06 band edges of AlSb, at listed points and over the zone, in our DFT code (2 atoms): 10 s on 16 vCPUs (AMD EPYC)."]}